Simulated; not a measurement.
{"formula": "Ba2YPoO6", "space_group": "R-3", "property": "magnetic ground state among collinear orders", "method": {"name": "r²SCAN", "program": "dft", "known_error": "On oxides and halides that come out as metals without a U in our tests, it told rightly whether a magnet has a net moment or is an antiferromagnet in 25 of 44, and gave moments to 32 of 38 that have no magnetic order."}, "notes": ["The moments are spins alone, and a site's is that within a sphere whose radius is about 0.4 of its atom's shortest bond.", "The values with spin–orbit coupling rest on a further run, with no atom moved and the spins started along c. All the others leave it out.", "The polarisation is averaged over about 0.1 eV.", "Nearly all the compounds of Po from which the hull is built are copies of like elements' compounds, so a missing competing phase is likelier than usual.", "Without a U, r²SCAN can turn an insulating oxide or halide with moments into a metal.", "r²SCAN can give a metal moments that are too large, or that the real one lacks, and can choose the wrong order."], "caution": "Some of these results are doubtful; see the notes after them.", "structure": {"cell": {"a": 6.149, "c": 14.928}, "sites": [["Ba", "6c", 0, 0, 0.2506], ["Y", "3a", 0, 0, 0], ["Po", "3b", 0, 0, 0.5], ["O", "18f", 0.0074, 0.451, 0.2489]], "relaxed_in": "r²SCAN", "starting_structure": "a guess, made by putting other elements into another crystal's structure, with its cell estimated from like compounds, by learned potentials and a fit to DFT's volumes"}, "values": {"magnetic_order": "ferromagnetic", "kind_of_order_is_decided_in_this_method": false, "net_moment_μB_per_formula_unit": 0.75, "magnetisation_T": 0.054, "site_moments_μB": {"Po": 0.08, "O": 0.1}, "spin_polarisation_at_fermi_level_percent": 15, "with_spin_orbit": {"net_spin_moment_μB_per_formula_unit": 0.7}, "without_it_on_the_same_k_points": {"net_spin_moment_μB_per_formula_unit": 0.7}, "list_of_orders": [{"order": "parallel spins", "energy_meV_per_magnetic_atom": 0}, {"order": "no moments", "energy_meV_per_magnetic_atom": 1.3}]}, "ground_state": {"method": "r²SCAN", "program": "dft", "energy_above_hull_meV_per_atom": 0}, "notes_on_the_results": {"notes": ["By their coarse meshes of k-points, the list's energies can be several meV off.", "The magnetic order is undecided, since no order with opposed spins was tried. The values are for parallel spins.", "This is the lowest state found from two collinear starts. The list's distances and energies, per Po or O atom, are from rougher runs with fewer k-points, on the structure relaxed from parallel spins. With the full k-points, and relaxed only where that promised a gain, the best other state lies 0.6 meV per Po or O atom higher.", "It isn't a half-metal: the majority spin has a gap of 3.53 eV, but the Fermi level lies 0.29 eV below it."]}}